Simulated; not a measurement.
{"formula": "Cs2La2Ti3O10", "space_group": "Fmm2", "property": "orbital make-up of the electronic states", "method": {"name": "r²SCAN, with Löwdin's projections of the states", "program": "our DFT code", "known_error": "In our tests on 61 crystals, our DFT code and VASP agreed within 0.05 eV on a centre and 1 point on a share nine times in ten, but another choice of orbitals often changes a share by 10 to 60% of itself, and typically moves a centre by 0.1 eV, or by 0.3 for an early metal's d and 0.7 for a metal's p."}, "notes": ["Our DFT code projects the states on free atoms' orbitals, made orthogonal by Löwdin's method, and our own script averages over energy, so counts and shares are approximate.", "A shell's centre is the mean energy of the middle 80% of its filled states, over all its element's atoms, and its marks are the means around their 10% and 90% points. Its count includes its share of the bonds, so a formally empty shell has one too.", "What a shell has below the lowest energy that is counted, as in the 2s bands of N, O and F, is left out, so its count can be short.", "Energies are from the valence-band top, and states are counted down to −12 eV, or −17 for Cs 5p. A shell may have gaps between its marks, so its centre is a mean and needn't be a level. Weight in a distant band can pull a mark far out, and the centre too.", "The shares of the highest filled and the lowest empty state are means over any states that are degenerate with them. Those within 0.3 eV can differ, since a flatter band nearby can outweigh that state.", "The rest of the states lies in shells that aren't named, such as most elements' outer s, or in no orbital, as between the atoms. Most metals' empty p shells aren't projected on, so their neighbours' counts and shares take in part of that weight.", "The empty d shell of Cs isn't projected on, so the other atoms' shares take in part of that weight.", "The d shell of La is wide enough to take in part of the neighbours' states, so its weight in the filled states can be too high.", "The f shell of La is empty in the free atom, so its count is mixed in from other states, and its weight in the filled states depends much on the projection.", "These states are calculated without spin–orbit coupling, which would split Cs 5p.", "The remaining notes are on the crystal's structure and ground state.", "The gap in r²SCAN is typically 20 to 30% too narrow, by our tests."], "structure": {"cell": {"a": 5.544, "b": 32.296, "c": 5.546}, "sites": [["Cs", "8c", 0, 0.2044, 0], ["La", "8c", 0, 0.0656, 0.005], ["Ti", "4a", 0, 0, 0.5032], ["Ti", "8c", 0, 0.1275, 0.5011], ["O", "8c", 0, 0.0589, 0.4941], ["O", "8c", 0, 0.1815, 0.4997], ["O", "8d", 0.2479, 0, 0.2423], ["O", "16e", 0.2495, 0.1159, 0.7496]], "relaxed_in": "r²SCAN", "starting_structure": "a guess, made by putting other elements into another crystal's structure, and relaxing or resizing it with learned potentials"}, "values": {"filled_shells": {"Cs 5p": {"electrons_per_atom": 5.9, "centre_eV": -7.23, "lower_mark_eV": -7.9, "upper_mark_eV": -6.1}, "La 5d": {"electrons_per_atom": 1.1, "centre_eV": -2.69, "lower_mark_eV": -4.1, "upper_mark_eV": -0.9}, "La 4f": {"electrons_per_atom": 0.2, "centre_eV": -1.65, "lower_mark_eV": -3.5, "upper_mark_eV": -0.4}, "Ti 3d": {"electrons_per_atom": 2.0, "centre_eV": -2.93, "lower_mark_eV": -4.1, "upper_mark_eV": -1.3}, "O 2p": {"electrons_per_atom": 4.9, "centre_eV": -2.03, "lower_mark_eV": -3.8, "upper_mark_eV": -0.5}}, "shares_within_0.3_eV_of_the_valence_band_top_percent": {"O 2p": 95, "La 5d": 1, "La 4f": 1, "Ti 3d": 1, "the rest": 2}, "shares_within_0.3_eV_of_the_conduction_band_bottom_percent": {"Ti 3d": 89, "O 2p": 4, "La 5d": 4, "La 4f": 2, "the rest": 1}, "shares_of_the_highest_filled_state_percent": {"O 2p": 95, "La 4f": 3, "Ti 3d": 1, "the rest": 2}, "shares_of_the_lowest_empty_state_percent": {"Ti 3d": 92, "La 5d": 4, "La 4f": 2, "O 2p": 2}}, "ground_state": {"method": "r²SCAN", "program": "our DFT code", "energy_above_hull_meV_per_atom": 3, "magnetic_order": "none"}, "notes_on_the_results": {"notes": ["The highest energy at which Cs 5p holds most of the states is −6.49 eV, and the next band begins 1.85 eV above that.", "The remaining notes are on the crystal's structure and ground state.", "The crystal's structure is within 0.1 Å of space group I4/mmm."]}, "run_times": {"this_property": ["Our DFT code, r²SCAN single point with density of states (17 atoms, 7×7×7 k-mesh, 14×14×14 k-mesh for the density of states): 1.9 min on 16 vCPUs (Intel Xeon)."]}}